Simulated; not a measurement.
{"formula": "KRaBiO4", "space_group": "I4mm", "property": "effective masses", "method": {"name": "r²SCAN without spin–orbit coupling or phonons, as the bare bands' conductivity masses, averaged over each edge's carriers at 300 K", "program": "The DFT code and BoltzTraP2 26.3.1"}, "notes": ["A carrier's mass is the harmonic mean over directions.", "The distance to the next band is the least at one k-point, among the states within 0.1 eV of the edge.", "Spin–orbit coupling on its heavy atoms can change the masses markedly.", "Coordinates of k are in the reciprocal axes of the conventional cell.", "The remaining notes are on the crystal's structure and ground state.", "Nearly all the compounds of Ra from which the hull is built are copies of like elements' compounds, so a missing competing phase is likelier than usual.", "The gap in r²SCAN is typically 20 to 30% too narrow, by our tests."], "caution": "Some of these results are doubtful; see the notes after them.", "values": {"electron_mass_mₑ": 0.67, "electron_masses_by_direction_mₑ": {"in the ab plane": 0.6, "along c": 0.89}, "electron_density_of_states_mass_mₑ": 0.65, "effective_density_of_conduction_states_at_300_K_per_cm3": 1.3e+19, "conduction_bottom_at": "Γ", "distance_to_the_next_conduction_band_eV": 4.06, "hole_mass_mₑ": 5.1, "hole_masses_by_direction_mₑ": {"in the ab plane": 5.2, "along c": 5.0}, "hole_density_of_states_mass_mₑ": 13, "effective_density_of_valence_states_at_300_K_per_cm3": 1.2e+21, "valence_top_at": "near k = (0.44, 0, 0)", "distance_to_the_next_valence_band_eV": 0.0}, "structure": {"cell": {"a": 4.279, "c": 13.565}, "sites": [["K", "2a", 0, 0, 0], ["Ra", "2a", 0, 0, 0.2964], ["Bi", "2a", 0, 0, 0.6401], ["O", "2a", 0, 0, 0.4912], ["O", "2a", 0, 0, 0.7934], ["O", "4b", 0, 0.5, 0.1506]], "relaxed_in": "r²SCAN", "starting_structure": "a guess, made by putting other elements into another crystal's structure, with its cell estimated from like compounds, by learned potentials and a fit to DFT's volumes"}, "ground_state": {"method": "r²SCAN", "program": "dft", "energy_above_hull_meV_per_atom": 0, "magnetic_order": "none"}, "notes_on_the_results": {"on_the_method": {"known_error": "We have no test on bands as narrow as its holes', whose masses depend strongly on the functional, and whose real carriers often hop as small polarons, while in our tests the electrons' masses of 12 semiconductors were 8% off HSE06's."}}, "run_times": {"this_property": ["r²SCAN single point with band energies, 5 runs (7 atoms, 72 k-points): from 4 s (bands at 1 k-point) to 21 s (bands at 224 k-points) on 4 vCPUs (AMD EPYC), summing to 63 s.", "r²SCAN single point with band energies, 2 runs (7 atoms, 72 k-points, bands at 320 k-points): 12 to 16 s each on 16 vCPUs (Intel Xeon).", "BoltzTraP2, band interpolation and Boltzmann transport (7 atoms, 5 bands, 569 irreducible k-points): 23 s on 4 vCPUs (AMD EPYC).", "Together these used 13 vCPU-minutes."]}}